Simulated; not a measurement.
{"film": "amorphous In–Ga–Zn oxide (In:Ga:Zn = 1:3:6)", "defect": "one H in an oxygen vacancy", "series": "Single H atoms in oxygen vacancies in amorphous In–Ga–Zn oxide (In:Ga:Zn = 1:3:6), from site to site", "method": "Plane-wave PAW DFT in our DFT code, at the one k-point (¼, ¼, ¼) and at the film's own fixed lattice. r²SCAN found the structures, with the middle of a smooth cutoff at 330 eV in the searches and then at 540 eV. HSE06, DD-PBE0 and HISS are single points at those structures, at 510 eV. DD-PBE0 has 1/ε∞ = 0.288 of exact exchange, by the film's calculated ε∞, and HISS is a double range-separated hybrid. An even number of electrons was relaxed without spin, and then tested for a lower magnetic state in r²SCAN, but in the hybrids only at saddles with a narrow gap. \"HSE06, relaxed\" is no single point, but has each structure converged again in HSE06. At each charge DFT relaxed starting structures about the site, and for a full shell that stayed there a learned potential proposed more. The lowest form at the site was taken, which needn't be the lowest in the cell. Where hops were searched, it then settled, step by step, into any lower minimum that it reaches with its electrons kept, either over less than 0.2 eV or, if that minimum is no hop away, by a way no higher than its lowest hop. Values are for the settled form unless they say otherwise. Only forms with the H on metal were searched, and a hydroxyl beside trapped electrons may lie lower. Further electrons count as the defect's if a metal within 4.2 Å of the H has a good share of them, so their trap may be a new bond beside it. Some starts at −1 moved metals or an O by 1 to 3 Å to make room for one, and how fast such a form arises is unknown. The learned potential followed up only the first round of those starts, and only where that gave a new or lower form. A hop moves an O or H by over 1.5 Å to another site, or changes what an H is bonded to. It keeps any trapped electrons at every minimum and saddle on its way, and in r²SCAN has a barrier back of at least 0.15 eV. Its barrier is r²SCAN's highest saddle over the start, with no zero-point energy or correction for images. Where it has several, those within 0.1 eV of that one were tested too, and some lower ones, as where its prefactor is large. Its rate adds the waiting time over any of them that lengthens the wait by a quarter or more in some method. An untested one may still be the slowest. A rate is along that one way, and counts no time in any minimum but the start. A hop's end may fall further. A single hop may be undone, so these aren't the activation energies of diffusion. Climbing-image nudged elastic bands (NEBs) ran towards the likeliest neighbouring minima. A saddle was sought at each hump, and any that converged was relaxed down both sides, until saddles, or NEBs with no hump, joined the two ends, or a few rounds had run. The lowest hops found are given, with each sort of end in turn. Rates are from harmonic transition-state theory with quantum modes and no thermal expansion, times Skodje and Truhlar's tunnelling factor for a parabolic barrier. A prefactor is one saddle's rate divided by exp(−barrier/kT), so it includes the zero-point energy, which the barrier leaves out. Every method's rate has r²SCAN's prefactor, in which any other mode within 15 cm⁻¹ of zero counts as 15. The modes are the whole cell's, at the lower cutoff. Structures and charges are r²SCAN's. In, Ga and Zn count as bonded to O within 2.65, 2.35 and 2.5 Å, and to H within 2.45, 2.2 and 2.25. A bond to O is broken or made if it passes that by 0.15 Å on both sides. Coordinates are in Å from the O, the vacant site, the H or the middle of two H.", "film's_making": "The film is modelled by 8 cubic, periodic and stoichiometric cells of 154 atoms, with no surface and no hydrogen of their own. A learned potential cooled each from a melt, at 10 K/ps from 1,900 to 700 K, at no pressure. r²SCAN relaxed the cells to zero pressure, though a cube keeps a shear stress of about 1 GPa, and aged them: it put a vacancy (neutral, and +2) or a proton at each O, or a hydride beside each metal atom, relaxed, undid that and relaxed again, and kept any form that was over 0.04 eV lower with no O–O or metal–metal bond. A wider search can still find lower ones. A sputtered or ALD film isn't made so, and its structure may differ.", "known_errors": "At 34 sites r²SCAN's search was repeated with twice the effort and another seed. Of their 50 lowest barriers, 37 stayed within 0.05 eV. The rest moved by a median of 24%, and three several-fold, mostly as the defect began in another form. At the full cutoff and with opposite finite differences, 12 hops' r²SCAN prefactors moved by 0.08 of a decade (root mean square; 20%), but the harmonic approximation itself wasn't tested. Converged again in cells eight times as large, in r²SCAN at the lower cutoff, 61 barriers moved by 0.10 eV (root mean square; 12% of their mean), and most where the defect rearranges the film widely. Nine more had saddles whose filled level lay over r²SCAN's conduction edge or within 0.3 eV of it, and at least four of those ionised. Even with their electrons kept at the defect, the nine fell by 25% on average (17% in HSE06 at those structures), and two by over 75%. At the same structures, 31 r²SCAN barriers differed in VASP by 0.05 eV (root mean square; 6%). Against the RPA at the same structures, 36 barriers of defects with H were on average 12% lower in r²SCAN, and 7 to 8% in HSE06 and DD-PBE0, while HISS's scattered by 12%. For 24 of bare vacancies, the root mean square difference was 5% in HSE06 and DD-PBE0, 10% in r²SCAN and 14% in HISS.", "lab_check": "We found no measured barrier or rate that is known to be this defect's, so these values are unchecked. Models of films' anneals and transistors' drift that were built on like calculations have missed their tests against measurements.", "cell": {"atoms": "In7 Ga21 Zn42 O84", "side_Å": 12.59, "film's_density_g/cm³": 5.44}, "site": "cell 7, site 102 (GaZn3), an O that was chosen at random, apart from its cell's others", "charges": [{"charge": "+1", "start": {"vacant_O_site_in_the_perfect_film": {"its_metals_(and_how_many_O_each_has)": "Zn at 1.90 Å (3 O), Ga at 1.92 Å (4 O), Zn at 2.03 Å (4 O), Zn at 2.12 Å (4 O)", "Bader_charge_e": -1.29, "electron's_potential_energy_over_the_mean_at_O_eV": -0.68}, "hydrogen_is": "H on metal", "hydrogen": [{"nearest_O_Å": 2.568, "its_metals": "Zn at 1.58 Å (2 O), Zn at 1.75 Å (3 O)", "Bader_charge_e": -0.41}]}, "search": "36 relaxations at neighbouring places, 31 NEBs and 39 saddles", "hops": [{"hop": "from H on metal to a hydroxyl", "saddles_on_the_way": 1, "H_moves_Å": [2.25], "film's_change": {"furthest_move": "Zn by 0.39 Å"}, "saddle": {"its_unstable_mode_moves_most": "H", "hydrogen": [{"nearest_O_Å": 1.437, "next_O_Å": 2.59, "between_those_O_Å": 2.96, "nearest_O's_metals": "Zn at 1.88 Å (4 O), Zn at 1.94 Å (4 O), Zn at 1.96 Å (4 O)", "its_metals": "Zn at 1.80 Å (3 O), Zn at 1.81 Å (2 O)", "Bader_charge_e": -0.01}], "atoms_within_3.5_Å_of_the_moving_H_xyz": "H 0.00 0.00 0.00; O 1.25 0.70 -0.11; Zn -0.91 -0.75 -1.36; Zn -1.39 0.01 1.15; Zn 2.14 0.03 1.41; O -0.84 1.77 1.69; Zn 0.70 2.43 0.56; O 0.68 -0.47 -2.69; Zn 2.26 0.23 -1.72; O -1.74 0.86 -2.30; Zn -1.88 2.43 -1.26", "imaginary_wavenumber_cm⁻¹": 1102}, "end": {"hydrogen_is": "a hydroxyl", "hydrogen": [{"nearest_O_Å": 0.991, "next_O_Å": 2.57, "between_those_O_Å": 2.9, "nearest_O's_metals": "Zn at 1.93 Å (4 O), Zn at 2.02 Å (4 O), Zn at 2.04 Å (4 O)", "Bader_charge_e": 0.52}], "trapped_electrons": {"of_the_highest_filled_level": "Zn with 2 O has 23% (and gains 0.60 e), Zn with 3 O has 18% (and gains 0.51 e)", "closest_of_those_metals": "Zn–Zn at 2.50 Å, against 3.26 in the perfect film"}}, "end_over_the_start_eV": {"r²SCAN": 0.35, "HSE06": 0.31, "DD-PBE0": 0.33, "HISS": 0.44, "HSE06, relaxed": 0.31}, "barrier_eV": {"r²SCAN": 0.92, "HSE06": 0.98, "DD-PBE0": 1.02, "HISS": 1.15, "HSE06, relaxed": 0.98}, "barrier's_range_across_methods": {"eV": 0.23, "percent_of_their_mean": 23}, "zero-point_change_eV": -0.06, "rates": {"100 °C": {"prefactor_THz": 16.0, "log10_of_the_rate_per_second": {"r²SCAN": 0.8, "HSE06": 0.0, "DD-PBE0": -0.6, "HISS": -2.4, "HSE06, relaxed": 0.0}, "range_in_decades": 3.2, "H's_rate_over_D's": 3.1}, "250 °C": {"prefactor_THz": 6.7, "log10_of_the_rate_per_second": {"r²SCAN": 4.0, "HSE06": 3.4, "DD-PBE0": 3.0, "HISS": 1.7, "HSE06, relaxed": 3.4}, "range_in_decades": 2.3, "H's_rate_over_D's": 2.1}, "400 °C": {"prefactor_THz": 4.7, "log10_of_the_rate_per_second": {"r²SCAN": 5.8, "HSE06": 5.3, "DD-PBE0": 5.0, "HISS": 4.0, "HSE06, relaxed": 5.3}, "range_in_decades": 1.7, "H's_rate_over_D's": 1.8}}}, {"hop": "from H on metal to a hydroxyl", "saddles_on_the_way": 2, "H_moves_Å": [3.68], "film's_change": {"furthest_move": "Ga by 1.15 Å", "move_over_0.5_Å": "1 Ga, 1 Zn, 1 O and 1 In", "bonds_broken": "1 In–O and 1 Ga–O", "bonds_made": "2 Zn–O"}, "saddle": {"its_unstable_mode_moves_most": "H", "hydrogen": [{"nearest_O_Å": 1.37, "next_O_Å": 2.65, "between_those_O_Å": 3.08, "nearest_O's_metals": "Ga at 1.87 Å (4 O), Zn at 2.01 Å (4 O), In at 2.39 Å (6 O)", "its_metals": "Zn at 1.82 Å (2 O), Zn at 1.93 Å (3 O)", "Bader_charge_e": 0.06}], "atoms_within_3.5_Å_of_the_moving_H_xyz": "H 0.00 0.00 0.00; O 0.45 -1.19 0.51; Zn -1.10 1.39 -0.42; Zn 1.24 1.02 -1.07; Ga -0.28 -2.13 -0.93; O 2.12 1.37 0.81; In 2.80 -0.79 0.68; O -2.76 1.10 0.50; Zn -0.49 -2.40 1.81; O 2.82 -0.17 -1.34; O -0.60 2.76 1.70; O -2.02 -2.14 -1.56; O 0.82 -2.28 -2.35", "imaginary_wavenumber_cm⁻¹": 1183}, "end": {"hydrogen_is": "a hydroxyl", "hydrogen": [{"nearest_O_Å": 0.972, "next_O_Å": 2.48, "between_those_O_Å": 3.17, "nearest_O's_metals": "Zn at 2.07 Å (4 O), Ga at 2.08 Å (3 O), In at 2.44 Å (5 O)", "Bader_charge_e": 0.59}], "trapped_electrons": {"of_the_highest_filled_level": "Zn with 2 O has 18% (and gains 0.50 e), Ga with 3 O has 16% (and gains 0.63 e)", "closest_of_those_metals": "Zn–Ga at 2.41 Å, against 3.14 in the perfect film"}}, "end_over_the_start_eV": {"r²SCAN": -0.38, "HSE06": -0.33, "DD-PBE0": -0.26, "HISS": -0.04, "HSE06, relaxed": -0.34}, "barrier_eV": {"r²SCAN": 0.96, "HSE06": 1.07, "DD-PBE0": 1.17, "HISS": 1.48, "HSE06, relaxed": 1.07}, "barrier's_range_across_methods": {"eV": 0.52, "percent_of_their_mean": 45}, "zero-point_change_eV": -0.14, "rates": {"100 °C": {"prefactor_THz": 280.0, "log10_of_the_rate_per_second": {"r²SCAN": 1.5, "HSE06": -0.1, "DD-PBE0": -1.4, "HISS": -5.5, "HSE06, relaxed": -0.1}, "range_in_decades": 7.0, "H's_rate_over_D's": 3.7}, "250 °C": {"prefactor_THz": 66.0, "log10_of_the_rate_per_second": {"r²SCAN": 4.6, "HSE06": 3.5, "DD-PBE0": 2.5, "HISS": -0.4, "HSE06, relaxed": 3.5}, "range_in_decades": 5.0, "H's_rate_over_D's": 2.2}, "400 °C": {"prefactor_THz": 37.0, "log10_of_the_rate_per_second": {"r²SCAN": 6.4, "HSE06": 5.5, "DD-PBE0": 4.8, "HISS": 2.5, "HSE06, relaxed": 5.5}, "range_in_decades": 3.9, "H's_rate_over_D's": 1.8}}}, {"hop": "from H on metal to a hydroxyl", "saddles_on_the_way": 2, "H_moves_Å": [4.15], "film's_change": {"furthest_move": "Zn by 1.36 Å", "move_over_0.5_Å": "4 Zn, 1 O and 1 In", "bonds_broken": "1 In–O and 2 Zn–O", "bonds_made": "2 Zn–O"}, "saddle": {"its_unstable_mode_moves_most": "H", "hydrogen": [{"nearest_O_Å": 1.464, "its_metals": "Zn at 1.70 Å (2 O), Zn at 1.81 Å (3 O)", "Bader_charge_e": 0.02}], "atoms_within_3.5_Å_of_the_moving_H_xyz": "H 0.00 0.00 0.00; O 1.27 0.11 0.73; Zn 0.39 -0.34 -1.62; Zn -1.73 0.28 -0.44; O -1.44 1.53 1.40; O -0.30 -2.54 0.36; In 1.83 -2.10 0.47; O 2.01 -1.41 -1.55; O 0.73 2.76 -0.80; Zn -1.00 2.83 0.09; In 2.39 1.85 0.30; In 1.23 0.12 2.83; O -2.07 1.88 -1.57; O 0.12 0.58 -3.28; Zn -0.25 2.32 -2.46; O -3.47 -0.20 0.25", "imaginary_wavenumber_cm⁻¹": 1088}, "end": {"hydrogen_is": "a hydroxyl", "hydrogen": [{"nearest_O_Å": 1.001, "next_O_Å": 1.72, "between_those_O_Å": 2.67, "nearest_O's_metals": "In at 2.16 Å (5 O), In at 2.18 Å (5 O), In at 2.56 Å (5 O)", "Bader_charge_e": 0.62}], "trapped_electrons": {"of_the_highest_filled_level": "Zn with 2 O has 20% (and gains 0.52 e), Zn with 2 O has 17% (and gains 0.52 e)", "closest_of_those_metals": "Zn–Zn at 2.40 Å, against 3.03 in the perfect film"}}, "end_over_the_start_eV": {"r²SCAN": 0.17, "HSE06": 0.14, "DD-PBE0": 0.22, "HISS": 0.48, "HSE06, relaxed": 0.13}, "barrier_eV": {"r²SCAN": 1.35, "HSE06": 1.46, "DD-PBE0": 1.56, "HISS": 1.85, "HSE06, relaxed": 1.46}, "barrier's_range_across_methods": {"eV": 0.5, "percent_of_their_mean": 33}, "zero-point_change_eV": -0.13, "rates": {"100 °C": {"prefactor_THz": 120.0, "log10_of_the_rate_per_second": {"r²SCAN": -4.1, "HSE06": -5.7, "DD-PBE0": -7.0, "HISS": -10.9, "HSE06, relaxed": -5.7}, "range_in_decades": 6.8, "H's_rate_over_D's": 2.9}, "250 °C": {"prefactor_THz": 37.0, "log10_of_the_rate_per_second": {"r²SCAN": 0.6, "HSE06": -0.5, "DD-PBE0": -1.4, "HISS": -4.2, "HSE06, relaxed": -0.5}, "range_in_decades": 4.8, "H's_rate_over_D's": 2.0}, "400 °C": {"prefactor_THz": 23.0, "log10_of_the_rate_per_second": {"r²SCAN": 3.3, "HSE06": 2.4, "DD-PBE0": 1.7, "HISS": -0.5, "HSE06, relaxed": 2.4}, "range_in_decades": 3.7, "H's_rate_over_D's": 1.7}}}]}], "note_on_the_runs": "A run of rough relaxations has up to four, with the time of all and the steps of the longest.", "run_times": ["rough r²SCAN relaxations of a search, in our DFT code, 9 runs (154 atoms): 335 to 460 s each on 8 vCPUs (AMD EPYC).", "rough r²SCAN bands, with their saddles and descents, in our DFT code, 31 runs (154 atoms): 135 to 2,161 s each on 8 vCPUs (AMD EPYC, Intel Xeon).", "r²SCAN saddle search and single point, in our DFT code, 3 runs (154 atoms): 238 to 295 s each on 8 vCPUs (AMD EPYC).", "single points in HSE06, DD-PBE0, HISS, with the search for lower states, in our DFT code, 6 runs (154 atoms): 36 to 56 s each on one H200.", "HSE06 saddle search and single point, in our DFT code, 3 runs (154 atoms): 25 to 36 s each on one H200.", "r²SCAN relaxation and single point, in our DFT code, 3 runs (154 atoms): 195 to 268 s each on 8 vCPUs (AMD EPYC).", "HSE06 relaxation and single point, in our DFT code, 3 runs (154 atoms): 20 to 23 s each on one H200.", "the whole cell's rough r²SCAN force constants, by finite differences, in our DFT code, 4 runs (154 atoms): 132 to 161 s each on one H200."]}